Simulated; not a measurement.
{"series": "Adsorption of compounds of Al on bare bixbyite Y₂O₃(111), beyond DFT", "what_changes": "the ligands", "about": "These values are gathered from the members' own records, and the series may have further members that aren't given here. A pair of members is compared in the methods that have both. The methods disagree on it if two put it in opposite orders, each by more than any stated margin, and it's otherwise too close to tell if one is within that margin. Signs are counted likewise. A percentage is null where the mean size is within the margin. Agreement between methods doesn't show that they're right.", "quantities": [{"quantity": "adsorption energy, in eV", "methods_and_checks": ["Plane-wave PAW DFT, with one adsorbate in a periodic slab's cell. A learned potential proposed the poses, r²SCAN+rVV10 relaxed the best, and the other functionals took its lowest structure, which they relaxed again on metals and left as it was elsewhere, so another form may be lower in them. Each value is for the lowest structure found in which the adsorbate stays whole, counted from the clean slab and the free adsorbate, and is negative for binding. A member that reacted in every start, or in effect in its lowest structure, is missing. Reactions weren't searched for and no barrier was calculated, so a member with no remark on a lower product may be only metastable too. Members can also differ in their cell, as each one's coverage shows, and unlike surfaces in their slab's thickness and in how fully they're ended. The methods beyond DFT are single points on r²SCAN+rVV10's structures. The RPA takes the whole slab and PBEsol's orbitals, and rSE adds renormalised single excitations. A CCSD(T)-corrected value is RPA+rSE's on the slab, or failing that r²SCAN+rVV10's, plus CCSD(T)'s difference from it on a capped cluster."], "members": [{"member": "AlCl3", "note": "0.5 per nm²; Al bonded to the surface's O at 1.73 Å; counted from the monomer, though its vapour can be largely dimers; the search also met a lower product of a reaction, at -4.56 eV in r²SCAN+rVV10; in r²SCAN+rVV10 its class is unchecked against measurements; in RPA+rSE its class is unchecked against measurements", "RPA+rSE": -3.91, "RPA": -3.87, "r²SCAN+rVV10": -4.09, "rev-vdW-DF2": -3.7, "RPBE-D3": -3.59, "HSE06-D3": -4.34, "ωB97M-V": -4.16}, {"member": "AlMe2Cl", "note": "0.5 per nm²; Al bonded to the surface's O at 1.77 Å, with 1 Al–Cl bond much stretched; counted from the monomer, though its vapour can be largely dimers; in r²SCAN+rVV10 its class is unchecked against measurements; its own record has a doubt; in RPA+rSE its class is unchecked against measurements", "RPA+rSE": -3.45, "RPA": -3.39, "r²SCAN+rVV10": -3.6, "rev-vdW-DF2": -3.24, "RPBE-D3": -3.1, "HSE06-D3": -3.78, "ωB97M-V": -3.75}, {"member": "AlMe3", "note": "0.5 per nm²; Al bonded to the surface's O at 1.80 Å; counted from the monomer, though its vapour can be largely dimers; in r²SCAN+rVV10 its class is unchecked against measurements; in RPA+rSE its class is unchecked against measurements", "RPA+rSE": -2.78, "RPA": -2.66, "r²SCAN+rVV10": -2.93, "rev-vdW-DF2": -2.55, "RPBE-D3": -2.46, "HSE06-D3": -3.09, "ωB97M-V": -2.95}], "agreement": {"margin": 0.05, "all methods": {"on_each_member's_sign": {"agree": 3, "disagree": 0}, "on_each_pair's_order": {"agree": 3, "disagree": 0}}, "RPA against RPA+rSE": {"on_each_member's_sign": {"agree": 3, "disagree": 0}, "on_each_pair's_order": {"agree": 3, "disagree": 0}, "mean_difference": 0.0733, "mean_absolute_difference_as_percent_of_the_mean_size": 2.2, "mean_absolute_difference_in_changes_between_members_as_percent_of_their_mean_size": 7.1}, "r²SCAN+rVV10 against RPA+rSE": {"on_each_member's_sign": {"agree": 3, "disagree": 0}, "on_each_pair's_order": {"agree": 3, "disagree": 0}, "mean_difference": -0.16, "mean_absolute_difference_as_percent_of_the_mean_size": 4.7, "mean_absolute_difference_in_changes_between_members_as_percent_of_their_mean_size": 2.7}, "rev-vdW-DF2 against RPA+rSE": {"on_each_member's_sign": {"agree": 3, "disagree": 0}, "on_each_pair's_order": {"agree": 3, "disagree": 0}, "mean_difference": 0.217, "mean_absolute_difference_as_percent_of_the_mean_size": 6.4, "mean_absolute_difference_in_changes_between_members_as_percent_of_their_mean_size": 1.8}, "RPBE-D3 against RPA+rSE": {"on_each_member's_sign": {"agree": 3, "disagree": 0}, "on_each_pair's_order": {"agree": 3, "disagree": 0}, "mean_difference": 0.33, "mean_absolute_difference_as_percent_of_the_mean_size": 9.8, "mean_absolute_difference_in_changes_between_members_as_percent_of_their_mean_size": 2.7}, "HSE06-D3 against RPA+rSE": {"on_each_member's_sign": {"agree": 3, "disagree": 0}, "on_each_pair's_order": {"agree": 3, "disagree": 0}, "mean_difference": -0.357, "mean_absolute_difference_as_percent_of_the_mean_size": 10.6, "mean_absolute_difference_in_changes_between_members_as_percent_of_their_mean_size": 10.6}, "ωB97M-V against RPA+rSE": {"on_each_member's_sign": {"agree": 3, "disagree": 0}, "on_each_pair's_order": {"agree": 3, "disagree": 0}, "mean_difference": -0.24, "mean_absolute_difference_as_percent_of_the_mean_size": 7.1, "mean_absolute_difference_in_changes_between_members_as_percent_of_their_mean_size": 11.5}}}]}